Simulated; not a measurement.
{"material": "R-3m Ba₃As₂O₈(0001) on Fm-3m ZrO₂(111)", "family": "junctions of semiconductors and insulators", "design": {"substrate": "ZrO2 Fm-3m", "film": "Ba3As2O8", "fit": 1}, "method": "One abrupt interface between two stoichiometric slabs in vacuum, at 0 K, with the film strained to the substrate. Indices are on the axes of each space group's standard setting. Each crystal was relaxed beforehand in r²SCAN+rVV10 in VASP. The learned potential PET-MAD ranked its faces and endings, and with D3 chose the arrangement, and but for magnetic metals and some other magnets set the film's thinning and inner displacements and each slab's far face, which DFT holds as they are. r²SCAN+rVV10 in our DFT code (PAW, 480 eV, dipole correction) relaxed up to 6 Å on each side of the interface, and the same atoms of each slab alone, for up to three pairs of endings. The values are those of the pair with the highest work of separation less the cost of its two cuts, which is the potential's less what the bare slabs gain in DFT. Band edges are those of the unstrained bulk crystals in HSE06, plus any spin–orbit shift from r²SCAN in VASP, lined up by the atoms' potentials in each slab's middle, and followed to the interface along any field there.", "check_against_measurements": {"summary": "The valence offsets were compared with published measurements on 103 pairs, whatever face was measured, and the conduction offsets on 40, many of them derived from measured gaps. They were 0.91 and 0.93 eV off (root mean square). Half of the valence offsets were within 0.38 eV, but 19 missed by over 1 eV, and the worst by 3.9 eV. Sorted afterwards, those with a face that is said to be made neutral by a partly filled plane, or with a warning of a field, did no better than predicting no change, and those with a gap of over 6 eV were about 1.2 eV off. The work and the dipole are unchecked. About a fifth of the library was added after this comparison: most of its magnets, ordered alloys and semimetals, every crystal of over 24 atoms, and those with Pr, Nd or a noble gas.", "properties": {"valence offset": {"bar": "missed, with a mean error in a change of 0.92 eV, against a bar of 0.35 and 1.76 for predicting no change", "least_change_taken_as_resolved": "0.95 eV"}, "conduction offset": {"bar": "missed, with a mean error in a change of 0.70 eV, against a bar of 0.35 and 1.42 for predicting no change", "least_change_taken_as_resolved": "0.95 eV"}}}, "known_limit": "Our DFT code often warns that a k-mesh, which is shifted off Γ, lacks the crystal's symmetry. For 107 bulk crystals with that warning, the HSE06 gaps were within 0.1 eV of VASP's. Its effect on the slabs is untested.", "warnings": ["Nothing tests how far the two crystals would react in time, or whether this interface could be grown. Other faces, endings or oxygen contents can give very different values."], "substrate": {"formula": "ZrO2", "space_group": "Fm-3m", "lattice_lengths_A": [5.081, 5.081, 5.081], "face": "(111)", "cells_in_the_ending": 1, "outer_planes_before_relaxing": "O, Zr at 0.7 Å, O at 1.5 Å, O at 2.9 Å", "on_the_relaxed_bare_face": "each element's outermost atom lies at a depth of 0.0 Å for O and 0.8 Å for Zr", "hse06_gap_eV": 5.0, "r2scan_rvv10_gap_without_spin_orbit_coupling_eV": 3.89, "spin_orbit_coupling_included": true, "bare_ionisation_energy_eV": 7.88, "bare_electron_affinity_eV": 2.89}, "film": {"formula": "Ba3As2O8", "space_group": "R-3m", "lattice_lengths_A": [5.752, 5.752, 21.204], "face": "(0001)", "cells_in_the_ending": 1, "outer_planes_before_relaxing": "Ba, O₃ at 0.6 Å, As at 1.1 Å, BaO₂ at 2.7 Å", "on_the_relaxed_bare_face": "each element's outermost atom lies at a depth of 0.0 Å for Ba, 0.5 Å for O and 1.1 Å for As", "note": "The lattice lengths are the unstrained crystal's, and the bare levels the strained film's.", "hse06_gap_eV": 6.27, "r2scan_rvv10_gap_without_spin_orbit_coupling_eV": 5.1, "spin_orbit_coupling_included": true, "bare_ionisation_energy_eV": 5.39, "bare_electron_affinity_eV": -0.88}, "fit": "3 cells of Ba₃As₂O₈(0001) on 7 of ZrO₂(111), with [10-10] along [2-31], in 78.2 Å² and 264 atoms; the film is strained by −4.6% and −4.6% in the plane and +3.6% along its normal", "values": {"valence_offset_eV": 2.15, "conduction_offset_eV": 3.42, "work_of_separation_J_per_m2": 0.33, "shortest_distance_across_A": 2.92, "interface_dipole_eV": -0.34, "alignment": "staggered (type II), with the lower conduction edge in ZrO₂ and the higher valence edge in Ba₃As₂O₈"}, "standard_errors": {}, "definitions": {"valence_offset_eV": "The film's valence edge less the substrate's.", "conduction_offset_eV": "The film's conduction edge less the substrate's.", "work_of_separation_J_per_m2": "The energy to part the interface into two relaxed slabs, with the film still strained.", "shortest_distance_across_A": "The shortest distance between an atom of the substrate and one of the film.", "interface_dipole_eV": "How far joining raises the film's levels against the substrate's, from where a common vacuum level puts them."}, "search": ["the learned potential PET-MAD, with D3's dispersion, relaxed 32 placings, and has a work of separation of 0.49 J/m² for this one", "ZrO₂ ends, before relaxing and in one cell of its face, in O, Zr at 0.7 Å, O at 1.5 Å, O at 2.9 Å", "Ba₃As₂O₈ ends, before relaxing and in one cell of its face, in Ba, O₃ at 0.6 Å, As at 1.1 Å, BaO₂ at 2.7 Å"], "other_endings": [], "bonding": "shortest distance across 2.92 Å (Ba–O, the film's atom first); contacts within 1.17 times their covalent radii and 0.7 Å of both atoms' shortest: Ba–O 3.8 per nm² at 2.92–3.05 Å", "structure": {"cell_A": [[-1.796, 9.334, 0.0], [-7.185, -6.223, 0.0], [0.0, 0.0, 56.0]], "symbols": "O Zr O O Zr O O Zr O O Zr O O Zr O O Zr O O Zr O O Zr O O Zr O O Zr O O Zr O O Zr O O Zr O O Zr O O Zr O O Zr O O Zr O O Zr O O Zr O O Zr O O Zr O O Zr O O Zr O O Zr O O Zr O O Zr O O Zr O O Zr O O Zr O O Zr O O Zr O O Zr O O Zr O O Zr O O Zr O O Zr O O Zr O O Zr O O Zr O O Zr O O Zr O O Zr O O Zr O O Zr O O Zr O O Zr O O Zr O O Zr O O Zr O Ba O O O As O Ba O As O O O Ba Ba O O O As O Ba O As O O O Ba Ba O O O As O Ba O As O O O Ba Ba O O O As O Ba O As O O O Ba Ba O O O As O Ba O As O O O Ba Ba O O O As O Ba O As O O O Ba Ba O O O As O Ba O As O O O Ba Ba O O O As O Ba O As O O O Ba Ba O O O As O Ba O As O O O Ba", "substrate_atoms": 147, "positions_from_the_learned_potential_A": [[-5.39, -1.04, 7.07], [-5.39, -3.12, 7.87], [-3.59, -2.08, 8.61], [-5.39, -3.11, 10.02], [-3.6, -2.08, 10.76], [-5.39, -1.04, 11.49], [-3.59, -2.07, 12.96], [-5.39, -1.04, 13.69], [-5.39, -3.11, 14.43], [-5.39, -1.04, 15.89], [-5.39, -3.11, 16.63], [-3.59, -2.07, 17.36], [-5.39, -3.11, 18.83], [-3.59, -2.07, 19.56], [-5.39, -1.04, 20.29], [-3.59, -2.07, 21.77], [-5.38, -1.04, 22.48], [-5.4, -3.09, 23.25], [-5.36, -1.03, 24.71], [-5.43, -3.13, 25.38], [-3.55, -2.11, 26.25], [-7.18, 2.07, 7.07], [-7.19, -0.01, 7.87], [-5.39, 1.04, 8.61], [-7.18, -0.0, 10.02], [-5.39, 1.03, 10.76], [-7.18, 2.07, 11.49], [-5.39, 1.04, 12.96], [-7.19, 2.07, 13.69], [-7.19, 0.0, 14.43], [-7.19, 2.07, 15.89], [-7.19, 0.0, 16.63], [-5.39, 1.04, 17.36], [-7.19, 0.0, 18.83], [-5.39, 1.04, 19.56], [-7.19, 2.07, 20.29], [-5.38, 1.04, 21.78], [-7.19, 2.08, 22.48], [-7.16, -0.01, 23.24], [-7.17, 2.07, 24.63], [-7.19, -0.0, 25.34], [-5.45, 1.06, 26.24], [-3.59, 2.07, 7.07], [-3.59, -0.01, 7.87], [-1.79, 1.04, 8.61], [-3.59, -0.0, 10.02], [-1.8, 1.03, 10.76], [-3.59, 2.07, 11.49], [-1.8, 1.04, 12.96], [-3.59, 2.07, 13.69], [-3.59, 0.0, 14.43], [-3.59, 2.07, 15.89], [-3.59, 0.0, 16.63], [-1.8, 1.04, 17.36], [-3.59, 0.0, 18.83], [-1.8, 1.04, 19.56], [-3.59, 2.07, 20.29], [-1.8, 1.04, 21.78], [-3.61, 2.07, 22.48], [-3.59, -0.01, 23.26], [-3.61, 2.04, 24.68], [-3.59, 0.0, 25.43], [-1.77, 1.11, 26.24], [-5.39, 5.19, 7.07], [-5.39, 3.1, 7.87], [-3.59, 4.15, 8.61], [-5.39, 3.11, 10.02], [-3.6, 4.15, 10.76], [-5.39, 5.18, 11.49], [-3.59, 4.15, 12.96], [-5.39, 5.19, 13.69], [-5.39, 3.11, 14.43], [-5.39, 5.19, 15.89], [-5.39, 3.11, 16.63], [-3.59, 4.15, 17.36], [-5.39, 3.11, 18.83], [-3.59, 4.15, 19.56], [-5.39, 5.19, 20.29], [-3.59, 4.16, 21.78], [-5.39, 5.19, 22.48], [-5.37, 3.12, 23.25], [-5.4, 5.21, 24.65], [-5.38, 3.14, 25.38], [-3.59, 4.17, 26.15], [-7.18, -4.15, 7.07], [-1.8, 9.33, 7.87], [-7.18, 4.15, 8.61], [-8.98, 3.11, 10.02], [-7.19, 4.15, 10.76], [-7.18, -4.15, 11.49], [-7.19, 4.15, 12.96], [-7.19, -4.15, 13.69], [-0.0, 0.0, 14.43], [-7.19, -4.15, 15.89], [-0.0, 0.0, 16.63], [-7.19, 4.15, 17.36], [-0.0, 0.0, 18.83], [-7.19, 4.15, 19.56], [-7.19, -4.15, 20.29], [-7.19, 4.15, 21.79], [-7.19, -4.15, 22.47], [-1.8, 9.32, 23.25], [-7.18, -4.16, 24.64], [-8.96, 3.1, 25.39], [-7.18, 4.14, 26.17], [-1.79, 5.19, 7.07], [-1.8, 3.1, 7.87], [-7.18, -2.08, 8.61], [-1.8, 3.11, 10.02], [-7.19, -2.08, 10.76], [-1.8, 5.18, 11.49], [-7.19, -2.07, 12.96], [-1.8, 5.19, 13.69], [-1.8, 3.11, 14.43], [-1.8, 5.19, 15.89], [-1.8, 3.11, 16.63], [-7.19, -2.07, 17.36], [-1.8, 3.11, 18.83], [-7.19, -2.07, 19.56], [-1.8, 5.19, 20.29], [-7.19, -2.08, 21.77], [-1.8, 5.19, 22.45], [-1.81, 3.1, 23.24], [-1.79, 5.2, 24.63], [-1.81, 3.12, 25.33], [-7.22, -2.12, 26.17], [-1.79, -1.04, 7.07], [-3.59, 6.21, 7.87], [-1.79, 7.26, 8.61], [-3.59, 6.22, 10.02], [-1.8, 7.26, 10.76], [-1.8, -1.04, 11.49], [-1.8, 7.26, 12.96], [-1.8, -1.04, 13.69], [-3.59, 6.22, 14.43], [-1.8, -1.04, 15.89], [-3.59, 6.22, 16.63], [-1.8, 7.26, 17.36], [-3.59, 6.22, 18.83], [-1.8, 7.26, 19.56], [-1.8, -1.04, 20.29], [-1.79, 7.26, 21.78], [-1.8, -1.02, 22.48], [-3.59, 6.25, 23.24], [-1.81, -1.01, 24.7], [-3.58, 6.22, 25.34], [-1.75, 7.26, 26.18], [-7.24, 4.37, 48.93], [-2.77, 2.83, 48.42], [-5.43, 2.32, 48.42], [-4.55, 4.87, 48.41], [-4.25, 3.34, 47.79], [-7.25, 4.38, 46.35], [-6.65, 1.27, 46.26], [-4.25, 3.34, 46.09], [-7.25, 4.38, 44.66], [-5.09, 0.85, 44.04], [-7.79, 0.13, 44.04], [-7.06, 2.82, 44.04], [-4.26, 3.34, 43.43], [-6.65, 1.27, 41.74], [-5.81, 3.76, 41.12], [-3.11, 4.48, 41.13], [-3.84, 1.78, 41.12], [-7.25, 4.38, 40.49], [-6.65, 1.27, 39.04], [-4.25, 3.34, 38.92], [-3.66, 0.23, 38.8], [-6.65, 1.27, 37.35], [-8.09, 1.88, 36.72], [-5.4, 2.2, 36.72], [-6.46, -0.29, 36.72], [-7.25, 4.38, 36.11], [-4.25, 3.34, 34.41], [-5.17, 0.75, 33.86], [-7.84, 0.24, 33.86], [-6.94, 2.81, 33.85], [-6.65, 1.27, 33.23], [-4.28, 3.33, 31.79], [-7.25, 4.38, 31.58], [-6.65, 1.25, 31.55], [-4.25, 3.33, 30.08], [-5.73, 3.85, 29.45], [-3.06, 4.35, 29.49], [-3.96, 1.8, 29.46], [-6.66, 1.27, 28.93], [-1.86, 5.41, 48.93], [-4.57, -2.35, 48.42], [-7.23, -2.87, 48.42], [-6.35, -0.31, 48.41], [-6.05, -1.85, 47.79], [-1.86, 5.41, 46.35], [-1.26, 2.3, 46.26], [-6.05, -1.85, 46.09], [-1.86, 5.41, 44.66], [-6.89, -4.34, 44.04], [-2.4, 1.17, 44.04], [-1.67, 3.86, 44.04], [-6.05, -1.84, 43.43], [-1.26, 2.3, 41.74], [-7.61, -1.42, 41.12], [-4.91, -0.71, 41.13], [-5.64, -3.4, 41.12], [-1.86, 5.41, 40.49], [-1.26, 2.3, 39.04], [-6.05, -1.84, 38.92], [-7.25, 4.38, 38.8], [-1.26, 2.3, 37.35], [-2.7, 2.92, 36.72], [-7.19, -2.98, 36.72], [-1.08, 0.75, 36.72], [-1.86, 5.42, 36.11], [-6.05, -1.85, 34.41], [-6.96, -4.44, 33.85], [-2.45, 1.28, 33.86], [-1.55, 3.84, 33.86], [-1.26, 2.3, 33.23], [-6.04, -1.88, 31.79], [-1.86, 5.4, 31.6], [-1.27, 2.31, 31.55], [-6.05, -1.84, 30.09], [-7.53, -1.31, 29.5], [-4.87, -0.82, 29.49], [-5.76, -3.37, 29.44], [-1.25, 2.29, 28.92], [-3.65, 0.23, 48.93], [-8.16, 1.79, 48.42], [-3.64, 7.5, 48.42], [-0.96, 0.73, 48.41], [-2.46, 8.52, 47.79], [-3.65, 0.23, 46.35], [-4.85, 6.45, 46.26], [-2.45, 8.52, 46.09], [-3.66, 0.23, 44.66], [-3.3, 6.03, 44.04], [-5.99, 5.31, 44.04], [-3.47, -1.32, 44.04], [-2.46, 8.53, 43.43], [-4.85, 6.45, 41.74], [-2.22, -0.39, 41.12], [-8.5, 3.44, 41.13], [-2.04, 6.97, 41.12], [-3.66, 0.23, 40.49], [-4.85, 6.45, 39.04], [-2.46, 8.53, 38.92], [-1.86, 5.41, 38.8], [-4.85, 6.45, 37.35], [-4.49, -2.27, 36.72], [-3.6, 7.39, 36.72], [-4.67, 4.9, 36.72], [-3.66, 0.23, 36.11], [-2.46, 8.53, 34.41], [-3.38, 5.93, 33.87], [-6.04, 5.43, 33.86], [-3.35, -1.34, 33.86], [-4.86, 6.45, 33.24], [-2.43, 8.57, 31.81], [-3.67, 0.24, 31.6], [-4.84, 6.45, 31.56], [-2.47, 8.53, 30.11], [-2.15, -0.29, 29.51], [-8.48, 3.32, 29.44], [-2.19, 6.98, 29.53], [-4.85, 6.45, 28.96]], "relaxed_positions_A": [[-5.39, -1.04, 7.07], [-5.39, -3.12, 7.87], [-3.59, -2.08, 8.61], [-5.39, -3.11, 10.02], [-3.6, -2.08, 10.76], [-5.39, -1.04, 11.49], [-3.59, -2.07, 12.96], [-5.39, -1.04, 13.69], [-5.39, -3.11, 14.43], [-5.39, -1.04, 15.89], [-5.39, -3.11, 16.63], [-3.59, -2.07, 17.36], [-5.39, -3.11, 18.83], [-3.59, -2.07, 19.56], [-5.39, -1.04, 20.29], [-3.59, -2.08, 21.77], [-5.37, -1.04, 22.51], [-5.4, -3.09, 23.25], [-5.36, -1.03, 24.7], [-5.41, -3.12, 25.42], [-3.57, -2.11, 26.22], [-7.18, 2.07, 7.07], [-7.19, -0.01, 7.87], [-5.39, 1.04, 8.61], [-7.18, -0.0, 10.02], [-5.39, 1.03, 10.76], [-7.18, 2.07, 11.49], [-5.39, 1.04, 12.96], [-7.19, 2.07, 13.69], [-7.19, 0.0, 14.43], [-7.19, 2.07, 15.89], [-7.19, 0.0, 16.63], [-5.39, 1.04, 17.36], [-7.19, 0.0, 18.83], [-5.39, 1.04, 19.56], [-7.19, 2.07, 20.29], [-5.39, 1.04, 21.77], [-7.19, 2.08, 22.51], [-7.16, -0.01, 23.24], [-7.18, 2.07, 24.63], [-7.19, -0.01, 25.36], [-5.45, 1.06, 26.22], [-3.59, 2.07, 7.07], [-3.59, -0.01, 7.87], [-1.79, 1.04, 8.61], [-3.59, -0.0, 10.02], [-1.8, 1.03, 10.76], [-3.59, 2.07, 11.49], [-1.8, 1.04, 12.96], [-3.59, 2.07, 13.69], [-3.59, 0.0, 14.43], [-3.59, 2.07, 15.89], [-3.59, 0.0, 16.63], [-1.8, 1.04, 17.36], [-3.59, 0.0, 18.83], [-1.8, 1.04, 19.56], [-3.59, 2.07, 20.29], [-1.8, 1.04, 21.77], [-3.61, 2.06, 22.51], [-3.59, -0.01, 23.25], [-3.61, 2.03, 24.67], [-3.59, 0.0, 25.45], [-1.77, 1.09, 26.21], [-5.39, 5.19, 7.07], [-5.39, 3.1, 7.87], [-3.59, 4.15, 8.61], [-5.39, 3.11, 10.02], [-3.6, 4.15, 10.76], [-5.39, 5.18, 11.49], [-3.59, 4.15, 12.96], [-5.39, 5.19, 13.69], [-5.39, 3.11, 14.43], [-5.39, 5.19, 15.89], [-5.39, 3.11, 16.63], [-3.59, 4.15, 17.36], [-5.39, 3.11, 18.83], [-3.59, 4.15, 19.56], [-5.39, 5.19, 20.29], [-3.59, 4.16, 21.77], [-5.39, 5.19, 22.51], [-5.37, 3.12, 23.25], [-5.39, 5.21, 24.64], [-5.38, 3.13, 25.41], [-3.6, 4.16, 26.12], [-7.18, -4.15, 7.07], [-1.8, 9.33, 7.87], [-7.18, 4.15, 8.61], [-8.98, 3.11, 10.02], [-7.19, 4.15, 10.76], [-7.18, -4.15, 11.49], [-7.19, 4.15, 12.96], [-7.19, -4.15, 13.69], [0.0, 0.0, 14.43], [-7.19, -4.15, 15.89], [0.0, 0.0, 16.63], [-7.19, 4.15, 17.36], [0.0, 0.0, 18.83], [-7.19, 4.15, 19.56], [-7.19, -4.15, 20.29], [-7.19, 4.15, 21.78], [-7.18, -4.15, 22.51], [-1.81, 9.32, 23.25], [-7.19, -4.16, 24.63], [-8.97, 3.1, 25.42], [-7.18, 4.14, 26.15], [-1.79, 5.19, 7.07], [-1.8, 3.1, 7.87], [-7.18, -2.08, 8.61], [-1.8, 3.11, 10.02], [-7.19, -2.08, 10.76], [-1.8, 5.18, 11.49], [-7.19, -2.07, 12.96], [-1.8, 5.19, 13.69], [-1.8, 3.11, 14.43], [-1.8, 5.19, 15.89], [-1.8, 3.11, 16.63], [-7.19, -2.07, 17.36], [-1.8, 3.11, 18.83], [-7.19, -2.07, 19.56], [-1.8, 5.19, 20.29], [-7.19, -2.08, 21.77], [-1.79, 5.19, 22.48], [-1.81, 3.1, 23.23], [-1.79, 5.2, 24.62], [-1.81, 3.12, 25.34], [-7.21, -2.11, 26.13], [-1.79, -1.04, 7.07], [-3.59, 6.21, 7.87], [-1.79, 7.26, 8.61], [-3.59, 6.22, 10.02], [-1.8, 7.26, 10.76], [-1.8, -1.04, 11.49], [-1.8, 7.26, 12.96], [-1.8, -1.04, 13.69], [-3.59, 6.22, 14.43], [-1.8, -1.04, 15.89], [-3.59, 6.22, 16.63], [-1.8, 7.26, 17.36], [-3.59, 6.22, 18.83], [-1.8, 7.26, 19.56], [-1.8, -1.04, 20.29], [-1.79, 7.25, 21.77], [-1.8, -1.02, 22.51], [-3.59, 6.24, 23.24], [-1.82, -1.01, 24.69], [-3.58, 6.22, 25.35], [-1.77, 7.26, 26.14], [-7.24, 4.37, 48.94], [-2.77, 2.83, 48.43], [-5.43, 2.31, 48.43], [-4.55, 4.87, 48.43], [-4.25, 3.33, 47.8], [-7.24, 4.37, 46.36], [-6.65, 1.26, 46.27], [-4.25, 3.33, 46.1], [-7.25, 4.37, 44.67], [-5.09, 0.84, 44.06], [-7.79, 0.12, 44.06], [-7.06, 2.82, 44.06], [-4.25, 3.34, 43.44], [-6.65, 1.26, 41.75], [-5.81, 3.76, 41.14], [-3.11, 4.47, 41.14], [-3.84, 1.78, 41.13], [-7.25, 4.37, 40.51], [-6.65, 1.26, 39.05], [-4.25, 3.34, 38.93], [-3.65, 0.22, 38.81], [-6.65, 1.26, 37.36], [-8.08, 1.88, 36.73], [-5.39, 2.2, 36.73], [-6.46, -0.29, 36.73], [-7.25, 4.37, 36.12], [-4.25, 3.33, 34.42], [-5.16, 0.74, 33.82], [-7.84, 0.24, 33.83], [-6.94, 2.81, 33.81], [-6.65, 1.26, 33.22], [-4.3, 3.32, 31.74], [-7.25, 4.38, 31.58], [-6.65, 1.24, 31.53], [-4.25, 3.33, 30.04], [-5.72, 3.83, 29.38], [-3.06, 4.36, 29.46], [-3.95, 1.79, 29.42], [-6.65, 1.26, 28.97], [-1.85, 5.41, 48.94], [-4.57, -2.36, 48.43], [-7.23, -2.87, 48.43], [-6.35, -0.32, 48.43], [-6.05, -1.85, 47.8], [-1.86, 5.41, 46.36], [-1.26, 2.3, 46.27], [-6.04, -1.85, 46.1], [-1.86, 5.41, 44.67], [-6.89, -4.34, 44.06], [-2.4, 1.16, 44.06], [-1.67, 3.86, 44.06], [-6.05, -1.85, 43.44], [-1.26, 2.3, 41.75], [-7.6, -1.43, 41.14], [-4.91, -0.71, 41.14], [-5.63, -3.41, 41.13], [-1.86, 5.41, 40.51], [-1.26, 2.3, 39.05], [-6.05, -1.85, 38.93], [-7.25, 4.37, 38.81], [-1.26, 2.3, 37.36], [-2.7, 2.91, 36.73], [-7.19, -2.99, 36.73], [-1.07, 0.74, 36.73], [-1.86, 5.41, 36.12], [-6.05, -1.85, 34.42], [-6.96, -4.44, 33.81], [-2.45, 1.27, 33.82], [-1.55, 3.84, 33.83], [-1.26, 2.3, 33.22], [-6.03, -1.89, 31.72], [-1.85, 5.4, 31.61], [-1.27, 2.31, 31.53], [-6.05, -1.85, 30.02], [-7.53, -1.32, 29.43], [-4.86, -0.82, 29.4], [-5.75, -3.38, 29.36], [-1.26, 2.29, 28.97], [-3.65, 0.22, 48.94], [-8.16, 1.79, 48.43], [-3.64, 7.5, 48.43], [-0.96, 0.72, 48.43], [-2.45, 8.52, 47.8], [-3.65, 0.22, 46.36], [-4.85, 6.45, 46.27], [-2.45, 8.52, 46.1], [-3.65, 0.22, 44.67], [-3.29, 6.03, 44.06], [-5.99, 5.31, 44.06], [-3.47, -1.33, 44.06], [-2.46, 8.52, 43.44], [-4.85, 6.45, 41.75], [-2.22, -0.39, 41.14], [-8.5, 3.44, 41.14], [-2.04, 6.96, 41.13], [-3.65, 0.22, 40.51], [-4.85, 6.45, 39.05], [-2.46, 8.52, 38.93], [-1.86, 5.41, 38.81], [-4.85, 6.45, 37.36], [-4.49, -2.27, 36.73], [-3.6, 7.38, 36.73], [-4.67, 4.89, 36.73], [-3.65, 0.22, 36.12], [-2.46, 8.52, 34.42], [-3.37, 5.93, 33.83], [-6.05, 5.42, 33.82], [-3.35, -1.34, 33.83], [-4.85, 6.45, 33.23], [-2.43, 8.58, 31.74], [-3.66, 0.22, 31.6], [-4.84, 6.45, 31.54], [-2.46, 8.52, 30.04], [-2.15, -0.31, 29.42], [-8.47, 3.32, 29.37], [-2.17, 6.97, 29.46], [-4.85, 6.44, 28.99]], "largest_force_eV_per_A": 0.016}, "notes_on_the_results": {"warnings": ["In the slab of Ba₃As₂O₈, the elements' potentials have shifted from the bulk's by amounts that differ by 0.31 eV, and their mean places its edges."]}, "run_times": ["structure search with the learned potential PET-MAD and D3 (264 atoms): 777 s on 16 vCPUs (AMD EPYC).", "r²SCAN+rVV10 potentials and edges of a bulk crystal in our DFT code, 2 runs (3 to 13 atoms): 3 to 8 s each on 16 vCPUs (AMD EPYC).", "HSE06 band edges of a bulk crystal in our DFT code, 2 runs (3 to 13 atoms): 7 to 15 s each on 16 vCPUs (AMD EPYC, Intel Xeon).", "r²SCAN+rVV10 relaxation of a slab in our DFT code, 3 runs (117 to 264 atoms): 62 to 626 s each on 16 vCPUs (AMD EPYC).", "r²SCAN+rVV10 single point of a slab in our DFT code (264 atoms): 363 s on 60 vCPUs (Intel Xeon).", "r²SCAN+rVV10 single point of a slab in our DFT code, 2 runs (117 to 147 atoms): 95 to 148 s each on 16 vCPUs (AMD EPYC)."]}